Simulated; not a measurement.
{"property": "segregation of a dopant, solute or vacancy to a planar fault", "host": "Ta", "host_structure": "bcc", "fault": "top of the slip by 1/2[1 -1 1] on (1 1 0)", "guest": "Mo on a site of Ta", "series": ["Guests on sites of Ta at the top of the slip by 1/2[1 -1 1] on (1 1 0) in bcc Ta"], "definition": "A segregation energy is that of the cell with the guest at a site, less that with it at the reference, 10.6 Å from the fault's middle. A negative one means that the fault binds the guest. The crystal has slipped by 0.50 of the vector, where its energy is highest, so a negative one lowers the barrier to slip.", "method": "r²SCAN, with plane waves and PAW, in a fixed periodic cell of 108 sites, in which the faults lie 21 Å apart and the guest 9.3 Å from its images. The learned potential PET-MAD, which knows no charge, relaxed 15 starts, with the guest or its neighbours pushed off each site. r²SCAN relaxed every atom, from each ideal site, keeping each start's symmetry, with each atomic plane's centre held sideways. The plane waves faded out smoothly about a cutoff of 450 eV, with Gaussian smearing of 0.2 eV, and energies are taken to zero width. It was relaxed on 4×3×1 k-points, and its energy is on 7×6×2 (generalised). The DFT code's search for lower electronic states ran on each final structure, on the coarser mesh, and included magnetic ones. PBEsol and RPBE repeated the main sites as single points on r²SCAN's structures, at 300 and 300 eV. The structures were scaled by 0.993 for PBEsol and 1.010 for RPBE, which brings the pure host to that functional's own volume. There is no spin–orbit coupling, and no vibration or temperature. Neighbours are listed out to 3.49 Å, or to 1.22 times the nearest one's distance if that is more.", "known_errors": "These segregation energies haven't been checked against measurements. Wider or longer cells, or denser k-meshes, moved the energies of ten substitutional solutes in nonmagnetic elemental metals by 0.005 eV (5%) on average, and at most by 0.02. Larger cells weren't tried in compounds. A search with three times the starts and no symmetry changed one of 13 cases drawn at random, none of them an interstitial, by over 0.01 eV. That was Ni in TiN, by 0.06, which can leave its site in several directions. A metal's expansion is an estimate, corrected by the finer mesh's stress and a guessed stiffness, and can differ by 0.05 Å from its relaxed structure's.", "segregation_energy_on_the_site_nearest_the_fault's_middle_eV": {"r2SCAN": 0.221, "PBEsol": 0.213, "RPBE": 0.199}, "agreement": "The methods agree on the sign. They span 0.022, or 10% of their mean size.", "lowest_site_near_the_fault": {"height_ang": -5.91, "segregation_energy_eV": {"r2SCAN": 0.004, "PBEsol": 0.003, "RPBE": 0.003}}, "sites": [{"height_ang": -1.24, "segregation_energy_eV": {"r2SCAN": 0.221, "PBEsol": 0.213, "RPBE": 0.199}, "r2SCAN": {"without_the_guest": {"neighbours_ang": "6 Ta at 2.863, 2 Ta at 2.870, 2 Ta at 3.305, 2 Ta at 3.312", "bader_charge_e": -0.02}, "neighbours_ang": "2 Ta at 2.745, 2 Ta at 2.825, 2 Ta at 2.830, 2 Ta at 2.856, 2 Ta at 3.322, 2 Ta at 3.353", "move_off_the_site_ang": 0.02, "bader_charge_e": -0.66, "segregation_on_the_coarser_mesh_eV": 0.228}}, {"height_ang": -3.59, "segregation_energy_eV": {"r2SCAN": 0.063, "PBEsol": 0.06, "RPBE": 0.054}, "r2SCAN": {"without_the_guest": {"neighbours_ang": "2 Ta at 2.848, 4 Ta at 2.862, 2 Ta at 2.870, 2 Ta at 3.292, 2 Ta at 3.305, 2 Ta at 3.312", "bader_charge_e": 0.02}, "neighbours_ang": "2 Ta at 2.785, 2 Ta at 2.805, 2 Ta at 2.811, 2 Ta at 2.815, 2 Ta at 3.324, 2 Ta at 3.340, 2 Ta at 3.346", "move_off_the_site_ang": 0.01, "bader_charge_e": -0.62, "segregation_on_the_coarser_mesh_eV": 0.063}}, {"height_ang": -5.91, "segregation_energy_eV": {"r2SCAN": 0.004, "PBEsol": 0.003, "RPBE": 0.003}, "r2SCAN": {"without_the_guest": {"neighbours_ang": "2 Ta at 2.848, 4 Ta at 2.862, 2 Ta at 2.867, 2 Ta at 3.292, 4 Ta at 3.307", "bader_charge_e": 0.01}, "neighbours_ang": "2 Ta at 2.789, 6 Ta at 2.807, 2 Ta at 3.325, 4 Ta at 3.341", "move_off_the_site_ang": 0.0, "bader_charge_e": -0.64, "segregation_on_the_coarser_mesh_eV": 0.005}}, {"height_ang": -8.25, "segregation_energy_eV": {"r2SCAN": 0.005}, "r2SCAN": {"without_the_guest": {"neighbours_ang": "6 Ta at 2.862, 2 Ta at 2.867, 6 Ta at 3.306", "bader_charge_e": 0.0}, "neighbours_ang": "6 Ta at 2.802, 2 Ta at 2.808, 6 Ta at 3.342", "move_off_the_site_ang": 0.0, "bader_charge_e": -0.65, "segregation_on_the_coarser_mesh_eV": 0.009}}, {"height_ang": -10.59, "role": "the reference", "stands_at_eV": 0.0, "r2SCAN": {"without_the_guest": {"neighbours_ang": "8 Ta at 2.862, 6 Ta at 3.305", "bader_charge_e": 0.0}, "neighbours_ang": "8 Ta at 2.801, 6 Ta at 3.342", "move_off_the_site_ang": 0.0, "bader_charge_e": -0.65}}], "change_in_the_fault's_energy_for_each_percent_of_those_sites_mJ_per_m2": {"about": "It's an estimate for dilute guests spread at random, with no segregation. One part sums the energies on the 6 atomic planes of Ta nearest the fault, and is uncertain by about 0.6, from the reference alone. The other is from the fault's own stress, as each per cent changes the lattice by −0.05%, taken as alike along all axes.", "r2SCAN": 11.4, "its_parts": {"from_the_sites": 11.9, "from_the_lattice": -0.6}}, "relaxation_volume_at_the_reference_from_the_cell's_pressure_r2SCAN_ang3": -2.7, "clean_fault_r2SCAN": {"energy_mJ_per_m2": 765, "expansion_along_the_normal_ang": 0.14, "volume_for_each_site_ang3": 18.17}, "perfect_crystal_r2SCAN": {"space_group": "Im-3m (229)", "unstrained_cell_to_which_the_indices_refer": {"a_ang": 3.305, "b_ang": 3.305, "c_ang": 3.305, "alpha": 90.0, "beta": 90.0, "gamma": 90.0}, "bulk_modulus_at_fixed_shape_and_sites_GPa": 200}, "structures_r2SCAN": {"about": "The atoms are those nearest the guest, in Å from it, with z along the fault's normal.", "cell_ang": [[7.633, -5.397, 0.0], [1.908, 10.794, 0.0], [-1.431, 0.0, 21.175]], "at_a_height_of_-1.24_ang": ["Mo 0.000 0.000 0.000", "Ta -0.932 2.580 0.014", "Ta 0.931 -2.585 0.015", "Ta 0.944 1.339 -2.299", "Ta -0.946 -1.344 -2.299", "Ta 2.829 0.023 0.005", "Ta -2.830 -0.027 0.003", "Ta -1.410 -0.001 2.483", "Ta 1.410 -0.007 2.485", "Ta -1.919 1.349 -2.351", "Ta 1.919 -1.354 -2.349", "Ta 1.931 2.739 0.029", "Ta -1.931 -2.742 0.030", "Ta 0.480 2.713 2.504", "Ta -0.480 -2.722 2.506", "Ta -2.381 2.711 2.492", "Ta 2.380 -2.713 2.492", "Ta 0.001 -0.003 -4.640", "Ta 0.003 4.037 -2.322", "Ta 3.812 1.349 -2.316", "Ta -0.003 -4.041 -2.321", "Ta -3.813 -1.354 -2.316", "Ta -3.817 2.695 0.020", "Ta -4.270 0.001 2.493", "Ta 3.338 2.687 2.511", "Ta -3.342 -2.691 2.511", "Ta -0.478 1.350 4.843", "Ta 0.478 -1.355 4.844"], "at_the_reference": ["Mo 0.000 0.000 0.000", "Ta 2.799 -0.006 -0.001", "Ta -2.799 0.006 0.001", "Ta -0.937 2.640 0.000", "Ta 0.936 1.323 2.286", "Ta -0.936 -1.323 -2.286", "Ta 0.937 -2.640 0.000", "Ta 0.935 1.324 -2.287", "Ta -0.935 -1.324 2.287", "Ta -1.927 1.364 2.364", "Ta -1.928 1.363 -2.363", "Ta 1.928 -1.363 2.363", "Ta 1.927 -1.364 -2.364", "Ta 1.931 2.730 0.000", "Ta -1.931 -2.730 0.000", "Ta 0.000 4.040 2.329", "Ta 0.000 4.040 -2.329", "Ta 3.809 1.347 2.328", "Ta 3.809 1.347 -2.328", "Ta -3.809 -1.347 2.328", "Ta -3.809 -1.347 -2.328", "Ta 0.000 -4.040 2.329", "Ta 0.000 -4.040 -2.329", "Ta 0.000 0.000 -4.666", "Ta 0.000 0.000 4.666", "Ta 3.816 -2.699 0.000"]}, "run_times": ["r²SCAN relaxation of the perfect crystal, in the DFT code (1 atoms): 18 s on 8 vCPUs (AMD EPYC).", "r²SCAN single points of the perfect crystal, in the DFT code (9 atoms): 131 s on 8 vCPUs (AMD EPYC).", "r²SCAN relaxations and single points along a slip, in the DFT code (9 atoms): 742 s on 16 vCPUs (AMD EPYC).", "a search of a guest's sites and forms on the learned potential PET-MAD (108 atoms): 46 s on 16 vCPUs (AMD EPYC).", "r²SCAN runs of the wide cell without a guest, in the DFT code, 2 runs (108 atoms): 424 to 974 s each on 16 vCPUs (AMD EPYC).", "r²SCAN relaxation and single point of a guest at one site, in the DFT code, 2 runs (108 atoms): 87 to 96 s each on one H100.", "r²SCAN relaxation and single point of a guest at one site, in the DFT code, 2 runs (108 atoms): 2,622 to 3,582 s each on 32 vCPUs (AMD EPYC).", "r²SCAN relaxation and single point of a guest at one site, in the DFT code (108 atoms): 3,230 s on 16 vCPUs (AMD EPYC).", "PBEsol search for the perfect crystal's volume, in the DFT code (1 atoms): 7 s on 8 vCPUs (AMD EPYC).", "PBEsol single points on r²SCAN's structures, in the DFT code, 4 runs (108 atoms): 981 to 2,402 s each on 16 vCPUs (AMD EPYC, Intel Xeon).", "RPBE search for the perfect crystal's volume, in the DFT code (1 atoms): 6 s on 8 vCPUs (AMD EPYC).", "RPBE single points on r²SCAN's structures, in the DFT code, 4 runs (108 atoms): 1,001 to 1,481 s each on 16 vCPUs (AMD EPYC, AMD EPYC 9755, Intel Xeon)."]}